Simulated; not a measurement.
{"property": "local vibrational modes of a defect", "host": "β-Si₃N₄", "formula": "Si3N4", "defect": "an interstitial N", "symbol": "N_i", "charge": "-1", "space_group_of_the_host": "P6_3/m", "series": ["Local modes of an interstitial atom in β-Si₃N₄", "Local modes of N_i in β-Si₃N₄, by charge", "Local modes of N_i(-1) across hosts"], "method": "Every value is calculated by DFT, and not measured, in the plane-wave PAW program VASP 6.6.1, and is in the meta-GGA r²SCAN unless it's under another method's name. The cell has 84 sites, on the lattice of r²SCAN in our DFT code, with one mean-value k-point, a cutoff of 500 eV and the PAW files N_GW_new and Si. Its charge has a uniform background, and its forces no correction for that. Each run began with a rough one in PBEsol, from neutral atoms, whose mismatch in charge can set off a BRMIX warning there. The form and spin that it starts from were the lowest at this charge in HSE06, in a search of many sites, shapes and spins in our DFT code, in which this charge is stable for some Fermi levels. That leaves out states whose carrier spreads into the host's bands. Such a search misses a lower form in about 4% of cases. r²SCAN relaxed that start, and moved the light atom (N#1) by ±0.02 Å along three axes. The other force constants began as the perfect supercell's in r²SCAN, with guessed springs for new bonds. Those that a local mode needs were then calculated, by further moves along it, until at least 95% of it lay along calculated moves. That analysis is by our own code. To compare methods, the screened hybrid HSE06 and the GGAs PBEsol and RPBE were each set to relax the defect in that cell, and to move it there along the highest of those modes, up to three (only the highest of a degenerate set), allowing for a small change in their shape. All keep that one lattice. Each method's own would change its values. There is no dispersion term, spin–orbit coupling, temperature or zero-point expansion of the lattice.", "lab_check": "For modes of heavier atoms, r²SCAN passed a check against 45 measured lines in semiconductors, with none in an oxide. It found no mode for one. Its harmonic values of the rest were 2.0% off on average and 9% at worst, and its changes between defects in one host were 8% off, with the right sign in 269 of the 270 that were over 3%. HSE06 was about 2% off, and PBEsol and RPBE 3 to 4% too low. Over both H and heavier atoms, 45 isotope shifts were 4.6% off. Most of the measured lines were read in abstracts, reviews and tables, and no mode in a gap of the host's bands was among them.", "known_error": "In 95 defects in oxides, nitrides and other crystals with wide gaps, a cell of about twice this size changed local modes by 0.5% on average and 2.6% at most, but for one that relaxed otherwise. A 2×2×2 k-mesh changed those of about 120 defects by 0.2% on average and 3% at most. Harder PAW files at 950 eV changed 115 defects' modes by 0.5% on average and 7% at most. Moving every atom changed three defects' by at most 0.2%. A mode near a band's edge can count as local in one cell and not in another, and one can be missed if it's weakly localised, above all in a gap, or if it lies mostly on a displaced neighbour. Under 1,000 cm⁻¹ HSE06's values, which come from its forces, are now and then rough. ", "definitions": "A local mode here lies outside the perfect crystal's phonon bands (over 1% above their top, or in a gap and 2.5% clear of them), and has at least 30% of its kinetic energy on the light atoms and their neighbours. The defect's other atoms may have modes of their own, which are given apart, and only where they were calculated and lie over 2% above the bands. The point group is that of the atoms within about 3 Å of the defect, to 0.05 Å. Modes that it makes degenerate are given as one, at their mean, since the cell's shape and its k-points can split them, and can lower the point group too. Wavenumbers are harmonic unless they're called anharmonic, and are for each element's commonest isotope. Whether a mode shows in infrared absorption or Raman scattering isn't calculated. A light atom's force constants and own wavenumbers are with every other atom held, along its three principal axes, and aren't lines of a spectrum. Its quartiles are those of the wavenumbers among which its kinetic energy along that axis is shared once all atoms move. Inside the host's bands these are rough, since they rest mostly on the perfect crystal's force constants, and are no sharp lines. A small v is a vacancy.", "notes": ["In the search r²SCAN preferred a somewhat different structure, so in r²SCAN this one may be metastable.", "The calculated moves show that the defect has a further mode above the host's bands, higher than any that is listed. It has no value here, as it lies mostly on other atoms, or wasn't calculated in full.", "PBEsol has no values, as by our test it relaxed to another structure, or put the unpaired electrons elsewhere.", "RPBE has no values, as by our test it relaxed to another structure, or put the unpaired electrons elsewhere."], "structure_in_r²SCAN": {"shape": "One N lies 0.93 Å from a 3-fold site of N, with 1 N at 1.54 Å and 2 Si at 1.70 to 1.83 Å. Of the host's other atoms, these have drawn apart: N–Si from 1.73 to 2.29 Å.", "point_group": "C1", "atoms_Å": {"N#1": "0.000 0.000 0.000", "N#2": "1.230 0.757 0.539", "Si#3": "0.773 -1.480 0.305", "Si#4": "0.707 1.350 -1.011", "Si#5": "0.782 1.540 1.944", "N#6": "2.077 2.507 -1.110"}, "largest_force_left_eV/Å": 0.006}, "electrons_in_r²SCAN": {"net_spin_μB": 0, "least_gap_within_one_spin_at_the_k_point_eV": 4.94, "energies_of_other_net_spins_above_it_unrelaxed_eV": {"2 μB": 4.92}}, "top_of_the_host's_phonon_bands_in_r²SCAN": "1121 cm⁻¹, from the force constants of a perfect cell of 168 sites. Those lack the long-range field of the longest longitudinal optical waves, which may lie higher, or in a gap. Without that field a gap among the optical bands can also close, and a mode in it then isn't listed.", "local_modes": [{"r²SCAN_wavenumber_cm⁻¹": 813, "degeneracy": 1, "lies": "in the gap between the host's phonon bands, from 735 to 854 cm⁻¹", "shares_of_its_kinetic_energy": {"N#1": 0.29, "N#2": 0.25, "Si#5": 0.1, "N#6": 0.08, "Si#3": 0.06}, "moves_for_a_longest_of_1": {"N#1": "-0.95 -0.16 -0.27", "N#2": "0.78 0.33 -0.38", "Si#3": "0.07 -0.30 -0.02", "Si#4": "0.01 -0.01 -0.06", "Si#5": "-0.08 0.19 0.37", "N#6": "0.45 0.24 0.09"}, "changes_of_bonds_with_those_moves": {"N#1–N#2": 1.58, "N#1–Si#3": 0.63, "N#1–Si#4": 0.36}, "direction_of_N#1's_move": "75° from the c axis", "isotopes_in_r²SCAN": [{"change": "¹⁵N in place of ¹⁴N at N#1", "wavenumber_cm⁻¹": 805, "shift_cm⁻¹": -8.1}, {"change": "¹⁵N in place of ¹⁴N at N#2", "wavenumber_cm⁻¹": 806, "shift_cm⁻¹": -6.9}], "by_method_cm⁻¹": {"r²SCAN": 813, "HSE06": 835}, "methods'_range_as_%_of_their_mean": 2.6}, {"r²SCAN_wavenumber_cm⁻¹": 765, "degeneracy": 1, "lies": "in the gap between the host's phonon bands, from 735 to 854 cm⁻¹, but so near them that the longest longitudinal optical waves, which the cell lacks, may reach it", "motion": "It's mostly a motion of other atoms, with under a tenth of its kinetic energy on N#1.", "shares_of_its_kinetic_energy": {"Si#4": 0.32, "N#2": 0.22, "Si#5": 0.05, "N#1": 0.04}, "moves_for_a_longest_of_1": {"N#1": "0.11 0.16 0.39", "N#2": "0.17 -0.86 0.47", "Si#3": "-0.03 -0.20 0.02", "Si#4": "-0.15 0.41 -0.73", "Si#5": "-0.17 0.21 0.21", "N#6": "-0.11 -0.16 -0.05"}, "changes_of_bonds_with_those_moves": {"N#1–N#2": -0.43, "N#1–Si#3": 0.19, "N#1–Si#4": 0.7}, "isotopes_in_r²SCAN": [{"change": "¹⁵N in place of ¹⁴N at N#1", "wavenumber_cm⁻¹": 764, "shift_cm⁻¹": -1.1}], "by_method_cm⁻¹": {"r²SCAN": 765, "HSE06": 777}, "methods'_range_as_%_of_their_mean": 1.5}], "light_atoms_in_r²SCAN": [{"atom": "N#1", "neighbours_Å": {"N#2": 1.541, "Si#3": 1.697, "Si#4": 1.829}, "principal_axes": [{"axis": "-0.11 -0.99 0.07", "force_constant_eV/Å²": 37.7, "own_wavenumber_cm⁻¹": 856, "quartiles_cm⁻¹": [590, 890, 1030]}, {"axis": "0.98 -0.10 0.15", "force_constant_eV/Å²": 22.1, "own_wavenumber_cm⁻¹": 656, "quartiles_cm⁻¹": [300, 590, 810]}, {"axis": "-0.14 0.08 0.99", "force_constant_eV/Å²": 12.3, "own_wavenumber_cm⁻¹": 489, "quartiles_cm⁻¹": [350, 460, 530]}]}], "bonds_by_method_Å": {"N#1–N#2": {"r²SCAN": 1.541, "HSE06": 1.509}}, "host_crystal": {"primitive_cell_Å": ["0.0000 0.0000 -2.9061", "3.8027 -6.5865 0.0000", "-7.6055 0.0000 0.0000"], "supercell_matrices": {"84 sites": [[2, 1, 0], [2, -1, -1], [-2, 0, -1]]}}, "run_times": ["r²SCAN relaxation, force constants and local modes, in VASP, in the small cell (85 atoms): 1,922 s on 16 vCPUs (Intel Xeon).", "HSE06 relaxation and displacements, in VASP, in the small cell (85 atoms): 1,633 s on 16 vCPUs (AMD EPYC).", "PBEsol relaxation and displacements, in VASP, in the small cell (85 atoms): 437 s on 16 vCPUs (AMD EPYC).", "RPBE relaxation and displacements, in VASP, in the small cell (85 atoms): 440 s on 16 vCPUs (AMD EPYC).", "r²SCAN single point at another spin, in VASP, in the small cell (85 atoms): 128 s on 16 vCPUs (AMD EPYC)."]}